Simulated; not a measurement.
{"property": "nucleation of a metal on a surface: a small cluster, flat against heaped", "metal": "Pt", "atoms": 5, "substrate": "bare cubic TaN(100), distorted", "series": ["Pt clusters on bare cubic TaN(100), distorted, by the number of atoms", "Clusters of 5 atoms on bare cubic TaN(100), distorted, by the metal", "Clusters of 5 Pt atoms, by the substrate"], "slab": "The slab was cut from the bulk crystal, with 3 atomic layers. The lowest is held at the bulk's places. Its cell has 96 atoms. Real cubic TaN has vacancies. This perfect, thin slab distorts, which in r²SCAN+rVV10 lifts one top N in four and lowers the energy by about 0.17 eV for each top Ta. That pattern is this cell's, not a measured one, and another functional or an adsorbate can change it. ", "method": "Plane-wave PAW DFT, with a dipole correction, a 3×3 k-mesh and 0.15 eV of Gaussian smearing, from which the energies are extrapolated to none. PBEsol (cutoff 510 eV) chose the structures. r²SCAN+rVV10 (570 eV) and RPBE (510 eV) relaxed those again wherever they give a value, with no wider search. All are on r²SCAN+rVV10's lattice. In the DFT code each final energy had a search for lower electronic states with collinear spins, which doesn't try every magnetic order. There is no spin–orbit, zero-point or thermal term, and no vibrations were calculated. The free atom is in each method's lowest state, which needn't be the real atom's.", "search": "The learned potentials PET-MAD-S v1.6.0 and PET-OMat-S v1.0.0 (with D3) and a third one relaxed 510 random, grown and altered starts, and any that split or came within 4.3 Å of its periodic image was dropped. PBEsol at 450 eV on a 2×2 k-mesh shifted off Γ began to relax 26 of their low structures, and went on with 9, of which 3 had the full settings. A potential also chose some of the relaxations' steps, but every structure here ends on DFT's own forces (at most 0.06 eV/Å, or 0.08 in the other relaxed methods). In r²SCAN+rVV10 the lone adatom is a lower one, at another site or spin than the one that is printed, from a separate search for its diffusion in the same cell. The clusters had no such search, so that is left out of the agreement on the binding's sign.", "definitions": "A cluster is heaped if an atom sits on top of others, or stands over 1.2 Å above one and clearly further from the slab, so an upright one counts. Any other is called flat, and can be tilted, puckered or even three-dimensional. Either may be a saddle. One under which a bond of the slab has parted counts apart, as reacted. Reactions, alloying and defects weren't searched for. But for their difference, the energies are of the lower of flat and heaped, and a positive binding is a gain.", "known_errors": "This method missed our own marks against measurements. In r²SCAN+rVV10, dimers' binding on metals had a median error of 47% (0.09 eV; always guessing the measured median gives 34%), too strong in 6 of 14, with the right sign in 10 of 11 changes over 0.1 eV. Lone atoms' binding, nearly all on metals, had a median error of 26% (0.53 eV; always guessing the measured median gives 15%), too strong in 21 of 26, with the right sign in 48 of 62 changes over 0.1 eV. Whether the flat cluster of six is the lower gave the observed wetting in 50 of 59 pairs, and wrongly said 'wets' in 9 and 'does not wet' in 0, while guessing that metals alone are wetted gets 50. No nitride, silica or passivated face was among these. A search of twice the effort from another seed, on 25 random pairs of this sort, ended over 0.1 eV lower for 8 of 129 structures and as much higher for 1 (by at most 1.2 eV, or 11% of that one's binding against free atoms). It found 6 forms that the first hadn't, and missed 3. With a denser mesh (and a metal one layer thicker) or a wider sheet, the binding per atom of 12 clusters of four against free atoms moved by at most 0.09 eV (2%). Heaped less flat moved by at most 0.11 eV (10% of its mean size), but for one case whose new search missed the lowest heap, by 2.0 eV.", "doubts": ["Some of these results are doubtful; see the notes after them."], "energies_eV": {"heaped less flat, for the whole cluster (positive if flat is lower)": {"PBEsol": 1.08, "r²SCAN+rVV10": 1.47, "RPBE": 1.63}, "binding per atom, against lone adatoms": {"PBEsol": 0.69, "r²SCAN+rVV10": 0.65, "RPBE": 0.51}, "binding of the last atom, against a lone adatom": {"PBEsol": 1.09, "r²SCAN+rVV10": 0.99, "RPBE": 0.77}, "energy per atom over the bulk metal": {"PBEsol": 0.56, "r²SCAN+rVV10": 0.39, "RPBE": 0.11}, "binding per atom, against free atoms": {"PBEsol": 5.86, "r²SCAN+rVV10": 5.72, "RPBE": 4.72}, "binding against two clusters, of 3 and 2 atoms": {"PBEsol": 1.25, "r²SCAN+rVV10": 1.25, "RPBE": 1.08}}, "agreement_on_the_sign": {"heaped less flat, for the whole cluster (positive if flat is lower)": "all 3 methods agree", "binding per atom, against lone adatoms": "all 2 methods agree"}, "structures_in_PBEsol": {"surface_cell_ang": [[12.41, 0.0], [0.0, 12.41]], "flat": {"shape": "planar", "raised_atoms": 0, "distances_between_neighbours_ang": [2.58, 2.58, 2.63, 2.63, 2.76, 2.81], "each_atom's_nearest_in_the_slab_ang": ["Ta 2.64, Ta 2.65, N 2.95, N 2.96", "Ta 2.45", "Ta 2.55, Ta 2.62", "Ta 2.64, Ta 2.65, N 2.93, N 2.98", "Ta 2.58, Ta 2.63, N 2.92"], "heights_over_the_clean_slab's_highest_atom_but_H_ang": [2.08, 2.19, 2.1, 2.07, 2.08], "largest_move_of_a_slab_atom_but_H_ang": 0.7, "bader_charge_e": -2.56, "atoms'_Hirshfeld_moments_muB": [0.0, 0.0, 0.0, 0.0, 0.0], "moment_of_the_cell_muB": 0.0, "work_function_eV": 4.19, "binding_within_the_cluster_lifted_off_and_frozen_eV": 15.1, "binding_of_that_frozen_cluster_to_the_slab_eV": 14.18, "distance_to_its_periodic_image_ang": 8.4, "atoms_from_its_middle_ang": ["Pt -0.55 1.44 -0.03", "Pt 1.98 1.95 0.09", "Pt -0.46 -2.40 0.00", "Pt 1.42 -0.56 -0.04", "Pt -2.39 -0.43 -0.02"], "nearest_slab_atoms_ang": ["Ta 2.49 2.55 -2.23", "Ta -0.45 -3.61 -2.25", "Ta -0.54 -0.51 -1.81", "Ta -3.67 -0.43 -2.32", "Ta 2.58 -0.46 -2.40", "Ta -0.51 2.61 -2.39", "N -2.07 1.04 -2.52", "N 1.01 -2.03 -2.53", "N 0.92 0.95 -2.55", "N -2.07 -2.05 -2.52", "N 1.04 4.18 -2.19", "N 4.16 1.06 -2.30"]}, "heaped": {"shape": "three-dimensional", "raised_atoms": 1, "distances_between_neighbours_ang": [2.48, 2.52, 2.52, 2.52, 2.9, 3.3], "each_atom's_nearest_in_the_slab_ang": ["N 2.12", "N 3.55", "Ta 2.70, N 2.75, Ta 2.78, N 3.04", "Ta 2.64, Ta 2.65, N 2.70, N 2.87", "N 2.09"], "heights_over_the_clean_slab's_highest_atom_but_H_ang": [1.59, 3.09, 1.96, 1.84, 1.71], "largest_move_of_a_slab_atom_but_H_ang": 0.52, "bader_charge_e": -1.88, "atoms'_Hirshfeld_moments_muB": [0.0, 0.0, 0.0, 0.0, 0.0], "moment_of_the_cell_muB": 0.0, "work_function_eV": 4.28, "binding_within_the_cluster_lifted_off_and_frozen_eV": 14.15, "binding_of_that_frozen_cluster_to_the_slab_eV": 14.05, "distance_to_its_periodic_image_ang": 5.7, "atoms_from_its_middle_ang": ["Pt 0.52 -3.05 -0.45", "Pt 0.30 -1.09 1.05", "Pt 0.46 1.16 -0.08", "Pt 0.48 3.67 -0.20", "Pt -1.76 -0.68 -0.33"], "nearest_slab_atoms_ang": ["N -2.79 -0.69 -2.15", "N 0.46 -3.90 -2.39", "Ta -1.09 0.95 -2.28", "Ta 2.02 4.00 -2.32", "Ta 2.10 -2.19 -2.38", "Ta -1.12 3.90 -2.30", "Ta -1.20 -2.31 -2.34", "N 0.49 2.35 -2.56", "Ta 2.06 0.79 -2.32", "N 0.43 5.60 -2.32", "N 0.47 -0.72 -2.48"]}}, "lone_adatom": {"binding_against_the_free_atom_eV": {"PBEsol": 5.16, "r²SCAN+rVV10": 5.08, "RPBE": 4.21}, "in_PBEsol": {"each_atom's_nearest_in_the_slab_ang": ["Ta 2.57, Ta 2.57, N 2.79, N 2.80"], "heights_over_the_clean_slab's_highest_atom_but_H_ang": [1.87], "largest_move_of_a_slab_atom_but_H_ang": 0.31, "bader_charge_e": -0.76, "atoms'_Hirshfeld_moments_muB": [0.0], "moment_of_the_cell_muB": 0.0, "work_function_eV": 3.7}}, "free_atom's_unpaired_electrons": {"PBEsol": 2.0, "r²SCAN+rVV10": 2.0, "RPBE": 2.0}, "bulk_metal_cohesive_energy_eV": {"PBEsol": 6.41, "r²SCAN+rVV10": 6.11, "RPBE": 4.83}, "clean_slab_in_PBEsol": {"work_function_eV": 3.39}, "other_runs": "Those of the lone adatom, the clean slab and the other references are in this pair's record of two atoms, and each smaller cluster's in its own.", "notes_on_the_results": {"doubts": ["With 2 and 4 Pt a reacted structure lies lower in PBEsol, so the intact ones that the energies use are only metastable.", "The program questioned the state or energy of the lone adatom in r²SCAN+rVV10 (unconfirmed_state) and the free atom in PBEsol (fractionally_occupied_shell).", "The clean slab is magnetic in r²SCAN+rVV10, which may be an artefact, and the energies there include whatever of that magnetism the metal quenches."]}, "run_times": ["relaxations with a learned potential, and not DFT, 5 runs (101 atoms): 1 to 37 s each on one shared H100.", "search for a cluster's structures on the learned potential PET-MAD-S v1.6.0 (101 atoms): 1,233 s on 8 vCPUs (AMD EPYC).", "search for a cluster's structures on the learned potential PET-OMat-S v1.0.0 (101 atoms): 463 s on 8 vCPUs (Intel Xeon).", "PBEsol points of a first look at a cluster, in the DFT code, 9 runs (101 atoms): 132 to 211 s each on 8 vCPUs (AMD EPYC, Intel Xeon).", "PBEsol points of a first look at a cluster (first steps chosen on PET-MAD-S v1.6.0, corrected to them), in the DFT code, 8 runs (101 atoms): 174 to 503 s each on 8 vCPUs (AMD EPYC, Intel Xeon).", "PBEsol points of a first look at a cluster (first steps chosen on PET-OMat-S v1.0.0, corrected to them), in the DFT code, 9 runs (101 atoms): 173 to 210 s each on 8 vCPUs (AMD EPYC).", "PBEsol points that relax a cluster (first steps chosen on PET-OMat-S v1.0.0, corrected to them), in the DFT code, 4 runs (101 atoms): 214 to 1,293 s each on 8 vCPUs (AMD EPYC).", "PBEsol points that relax a cluster, in the DFT code, 2 runs (101 atoms): 249 to 260 s each on 8 vCPUs (AMD EPYC).", "PBEsol points that relax a cluster (first steps chosen on PET-MAD-S v1.6.0, corrected to them), in the DFT code (101 atoms): 261 s on 8 vCPUs (AMD EPYC).", "PBEsol points that relax a cluster, with the search for lower states (first steps chosen on PET-OMat-S v1.0.0, corrected to them), in the DFT code (101 atoms): 732 s on 32 vCPUs (Intel Xeon).", "PBEsol points that relax a cluster, with the search for lower states, in the DFT code, 2 runs (101 atoms): 854 to 885 s each on 32 vCPUs (AMD EPYC).", "r²SCAN+rVV10 points that relax a cluster, with the search for lower states (first steps chosen on PET-OMat-S v1.0.0, corrected to them), in the DFT code (101 atoms): 5,293 s on 32 vCPUs (AMD EPYC).", "RPBE points that relax a cluster, with the search for lower states (first steps chosen on PET-OMat-S v1.0.0, corrected to them), in the DFT code (101 atoms): 1,208 s on 32 vCPUs (Intel Xeon).", "PBEsol single points of a cluster lifted off its slab, with the search for lower states, in the DFT code, 2 runs (5 atoms): 78 to 140 s each on 8 vCPUs (AMD EPYC).", "r²SCAN+rVV10 points that relax a cluster, with the search for lower states, in the DFT code (101 atoms): 6,553 s on 32 vCPUs (Intel Xeon).", "RPBE points that relax a cluster, with the search for lower states, in the DFT code (101 atoms): 1,820 s on 32 vCPUs (Intel Xeon)."]}